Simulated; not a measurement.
{"reaction": "WO(NH2)3Cl + NH3 → WO(NH2)4 + HCl", "what": "Protolysis in the gas: the NH2 of NH3 takes the place of Cl on W, and that leaves with its H.", "about": "One reaction of two uncharged molecules in the gas. The first is a precursor for atomic layer or chemical vapour deposition, a fragment of one or the product of its earlier exchanges, and the other a co-reactant, etchant, by-product or radical that it may meet. Such reactions run where doses overlap, and are only analogues of those on a surface. The reaction was listed by rule, so the same pair may react faster in another way, and its molecules may never have been made. Each is taken as a monomer, though some, such as BH3 and many of Al's, dimerise. Formulas show which atoms are joined, and no multiple bonds.", "method": {"program": "PySCF 2.15.1, in Gaussian basis sets with density fitting. Elements beyond Kr have scalar-relativistic core potentials, and lighter ones no relativity.", "search": "The learned potential OrbMol-v2 searched each molecule's shapes, conformers and spins. It sought the path from random guesses with the bonds half made, and by drawing the free molecules together, and followed each saddle down on both sides. Isomers of one complex are taken to interconvert freely.", "structures": "The lowest few forms of each molecule and the lowest path's saddles were relaxed in ωB97X-D3(BJ), in def2-TZVP with def2-SVP on C and H. So were that path's intermediates, and the reactants' complex and the deepest one where the potential binds them by over 34 kJ/mol, in one whole spin. That functional also gave the harmonic vibrations (by finite differences), the dipoles, the Mayer bond orders and the Hirshfeld charges, whose free atoms are spherical, spin-restricted Hartree–Fock ones.", "energies": "Single points on those structures in def2-TZVPD, with no counterpoise correction. ωB97M-V is the main method, and each molecule has the spin that is lowest in it. Open shells are unrestricted, and so is a singlet saddle, pair's complex or molecule with a partly filled d shell, where ωB97X-D3(BJ) finds that lower. Those states were tested for stability only in that functional, from which the others start. The d⁰ molecules of Cr, Ru and Os were tested too, unless a doubt says otherwise, but are taken as open shells only where all four functionals prefer that by 8 kJ/mol or more, since exact exchange favours it. Other singlet molecules are restricted and untested. r²SCAN has no exact exchange, and usually puts barriers too low. Spin–orbit coupling is left out, but for the levels of free O, OH and halogen atoms, which are from separate first-order PBE0 runs in our DFT code.", "CCSD(T)": "On restricted Hartree–Fock orbitals with a frozen core, in def2-TZVPP, plus MP2's change on going to def2-QZVPP. It isn't extrapolated to a complete basis. Transition metals' outer s and p shells, and the d shells of Ga to Br and In to I, are correlated in these valence bases with no counterpoise correction, which overbinds their saddles and complexes (by up to 26 kJ/mol, or 39%, in a few tests in MP2).", "thermal_terms": "Ideal gases at 1 bar, of rigid rotors with unscaled harmonic vibrations, each in one conformer. The entropy of modes under about 100 cm⁻¹ is damped by Grimme's formula. All the methods share these terms.", "rates": "Transition-state theory from the free reactants over each saddle, with Eckart's tunnelling. That is in series with their meeting, as hard spheres 5 Å across, and with the products' parting, by detailed balance with such a meeting (or for a single product, with its falling apart at kT/h). They're forward rates, in the limit of high pressure, with any complex in a steady state. An error of 10 kJ/mol changes one eightfold at 300 °C. The shared entropies' error can be tenfold too, and isn't in the spread."}, "known_errors": ["Against measurements on small molecules, ωB97M-V missed three of our five marks. Its reaction enthalpies are off by 7 kJ/mol on average (8%) in 27 cases with no transition metal, which passed, and by 20 (24%) in 14 with one, which missed. Its 16 rates of abstraction are off threefold on average, which passed. Its 12 other rates are off twentyfold, and their changes between like cases by 106%, which missed. The worst are its only two of transition metals: Ti(NMe2)4 with NH3 is ten million times too slow, for no known reason, and Fe(CO)4 with H2, which changes spin, 20,000 times too fast. Its 20 activation energies are off by 7 kJ/mol (42%), which missed. In that order CCSD(T), which lacks that Ti case, is off by 6%, 16%, elevenfold, eightfold and 21%. Four more cases have no calculated rate. Nearly all the rates are of silanes and germanes, and none is of Mo, W, Ru, Rh or Ir, nor of an exchange between centres, a silylation, an addition to an oxo or a transfer of O.", "In 47 random cases with a rate, most of them small, a separate search from other random starts gave one over ten times higher in 1 (2%), by 300,000 times, and over ten times lower in 2.", "DFT refines only the potential's lowest saddle for a stage, unless that fails. "], "molecules": {"WO(NH2)3Cl": {"spin": "singlet", "reacting_bonds": ["W–Cl 2.47 Å, order 0.73"], "charges_e": ["W +0.76"], "dipole_D": 1.89, "symmetry_number": 3}, "NH3": {"spin": "singlet", "reacting_bonds": ["H–N 1.01 Å, order 1.00"], "dipole_D": 1.7, "symmetry_number": 3}, "WO(NH2)4": {"spin": "singlet", "reacting_bonds": ["W–N 1.98 Å, order 1.19"], "charges_e": ["W +0.76"], "dipole_D": 2.39, "symmetry_number": 2}, "HCl": {"spin": "singlet", "reacting_bonds": ["H–Cl 1.28 Å, order 0.99"], "dipole_D": 1.26, "symmetry_number": 1}}, "reaction_enthalpy_at_298_K_kJ_mol": {"ωB97M-V": 99.5, "PW6B95-D3(BJ)": 100.4, "PBE0-D3(BJ)": 98.4, "r²SCAN-D4": 97.6, "CCSD(T)": 99.3, "range": "2.8 kJ/mol, 3% of their mean size", "signs": "agree"}, "of_which_zero_point_kJ_mol": -9.3, "reaction_entropy_at_298_K_J_mol_K": 0.5, "ωB97M-V_reaction_free_energy_at_1_bar_kJ_mol": {"100 °C": 99.3, "200 °C": 99.0, "300 °C": 98.5, "400 °C": 97.8}, "paths": [{"whole_spin": "singlet", "tries": 248, "path": "The lowest found. A lower one may exist.", "stages": [{"imaginary_mode_cm-1": "112i", "enthalpy_over_the_free_reactants_at_298_K_kJ_mol": {"ωB97M-V": 67.6, "PW6B95-D3(BJ)": 66.1, "PBE0-D3(BJ)": 52.1, "r²SCAN-D4": 49.6, "CCSD(T)": 69.1, "range": "19.5 kJ/mol, 32% of their mean size", "signs": "agree"}, "of_which_zero_point_kJ_mol": -4.3, "entropy_at_298_K_J_mol_K": -136.8, "parting": ["W–Cl 3.84 Å, order 0.10", "H–N 1.53 Å, order 0.23"], "forming": ["W–N 2.07 Å, order 0.82", "H–Cl 1.40 Å, order 0.74"], "charge_on_the_first_reactants_atoms_e": -0.03, "structure_Å": "W 0.00 0.00 0.00; Cl -2.93 -0.17 -2.47; N 0.46 -0.72 -1.76; H 1.41 -0.91 -2.05; H -0.21 -0.93 -2.49; N -0.75 -1.76 0.44; H -0.63 -2.57 -0.14; H -1.22 -1.96 1.31; N -1.11 0.72 1.46; H -0.70 1.17 2.27; H -2.12 0.76 1.49; O 1.54 0.31 0.62; N -0.91 1.48 -1.13; H -2.04 0.69 -1.81; H -1.28 2.28 -0.64; H -0.42 1.77 -1.97"}], "lowest_complexes_found": [{"what": "the reactants' complex", "enthalpy_over_the_free_reactants_at_298_K_kJ_mol": {"ωB97M-V": -30.4, "PW6B95-D3(BJ)": -33.1, "PBE0-D3(BJ)": -35.8, "r²SCAN-D4": -38.2, "range": "7.8 kJ/mol, 23% of their mean size", "signs": "agree"}, "entropy_at_298_K_J_mol_K": -135.3, "parting": ["W–Cl 2.51 Å, order 0.73", "H–N 1.01 Å, order 0.97"], "forming": ["W–N 2.34 Å, order 0.38", "H–Cl 2.88 Å, order 0.00"], "charge_on_the_first_reactants_atoms_e": -0.24}]}], "rates": {"°C": [100, 200, 300, 400], "log10_rate_constant_cm3_per_molecule_and_s": {"ωB97M-V": [-23.5, -21.1, -19.6, -18.6], "PW6B95-D3(BJ)": [-23.5, -21.0, -19.5, -18.5], "PBE0-D3(BJ)": [-23.1, -20.2, -18.5, -17.5], "r²SCAN-D4": [-23.0, -20.1, -18.3, -17.3], "CCSD(T)": [-23.6, -21.2, -19.7, -18.7], "range": [0.6, 1.1, 1.4, 1.4]}, "ωB97M-V_log10_chance_per_collision": [-14.3, -11.9, -10.4, -9.4], "ωB97M-V_limited_at_300_°C_by": "a saddle", "ωB97M-V_tunnelling_factor_at_the_highest_saddle": [1.0, 1.0, 1.0, 1.0]}, "run_times": ["search over shapes, conformers and spins, with the learned potential OrbMol-v2, 4 runs (2 to 14 atoms): 10 to 48 s each on 4 vCPUs (AMD EPYC, Intel Xeon).", "ωB97X-D3(BJ) relaxations and vibrations, and single points in four functionals, in PySCF, 2 runs (12 to 14 atoms): 749 to 1,232 s each on 8 vCPUs (AMD EPYC).", "ωB97X-D3(BJ) relaxations and vibrations, and single points in four functionals, in PySCF, 2 runs (2 to 4 atoms): 8 to 16 s each on 4 vCPUs (AMD EPYC).", "search for a reaction's path, with the learned potential OrbMol-v2, 2 runs (16 atoms): 710 to 835 s each on 16 vCPUs (AMD EPYC).", "ωB97X-D3(BJ) saddle search and vibrations, and single points in four functionals, in PySCF (16 atoms): 781 s on 8 vCPUs (AMD EPYC).", "ωB97X-D3(BJ) relaxation of a complex, its vibrations, and single points in four functionals, in PySCF (16 atoms): 1,404 s on 8 vCPUs (AMD EPYC).", "CCSD(T) in a triple-zeta basis, and MP2 in that and a quadruple-zeta one, in PySCF (16 atoms): 2,236 s on 32 vCPUs (AMD EPYC).", "CCSD(T) in a triple-zeta basis, and MP2 in that and a quadruple-zeta one, in PySCF, 2 runs (12 to 14 atoms): 1,323 to 1,516 s each on 16 vCPUs (AMD EPYC, Intel Xeon).", "CCSD(T) in a triple-zeta basis, and MP2 in that and a quadruple-zeta one, in PySCF, 2 runs (2 to 4 atoms): 4 to 8 s each on 4 vCPUs (AMD EPYC)."]}